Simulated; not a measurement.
{"series": "Thermal ALD from MoF5 and SiH3N(CH3)2", "what_changes": "the film or its face", "about": "These values are gathered from the members' own records, and the series may have further members that aren't given here. A pair of members is compared in the methods that have both. The methods disagree on it if two put it in opposite orders, each by more than any stated margin, and it's otherwise too close to tell if one is within that margin. Signs are counted likewise. A percentage is null where the mean size is within the margin. Agreement between methods doesn't show that they're right.", "quantities": [{"quantity": "the lowest temperature at which the film grows, limited or not, in K", "methods_and_checks": ["Our own mean-field simulations of thermal ALD on one face of the film, every 25 °C from 50 to 650 °C, with rate constants from plane-wave DFT: rev-vdW-DF2's structures and vibrations, and each functional's single points. The model has only the film's own surface and buries free carbon only where a quantity says so, so it can miss the decomposition that ends a real window. It assumes that by-products never return, so that an uphill cycle can run, that a dose of Si or B limits itself, and that just one layer of a compound film can react in a cycle, and mixes freely. It also assumes that H and a co-reactant's own species don't crowd the precursor's, though in DFT's layers they do. Many windows rest on that, so a note gives rev-vdW-DF2's value with shared crowding where it differs. Each cycle has its own list of steps, whose choice can change a carbon-bearing precursor's growth hundreds of times, and decide whether there is any. A full layer can jam, since a step's products need their whole size in it, which can give a false lack of growth. Growth can be very sensitive to those sizes: making one residue 7% smaller cut one cycle's a hundredfold, and giving fragments that differ only in H their own sizes, in place of one, moved some onsets by over 200 K, in several functionals alike. Growth counts as the film's where it's near its composition, the precursor doesn't go on depositing with its residues, and no one foreign solid stays favoured, with over one atom a nm² of its foreign elements on the face, through all the doses (in unlimited growth, the precursor's) of the last cycle, or of most of the last ones where they swing. One usually is after some dose, so a real film may be impure. Growth doesn't count as self-limited where a longer dose of the precursor, or of a co-reactant with Al or Zn, was found to raise the deposit steeply, to several layers. All four functionals put every checked deposition from a halide, a carbonyl or RuO4 too far uphill, by about half of its enthalpy's mean size, so a lack of growth, or etching, may be false even where they agree. This model missed our pass mark against published processes (70% of each outcome right, and temperatures within 50 K, better than guessing their median and 75% in order). So did an earlier version, whose cases guided its changes. It ran at its own doses, on flat faces, and is fitted to no case, but wasn't built blind to any. Growth counted, self-limited or not, at any temperature that the paper tried, unless one foreign solid stayed favoured. The figures are rev-vdW-DF2's. Its new cases are too few for a pass. Of 6 processes that grew the metal, it grew it in 3, but all of those are just old cases with one more dose. In 6 that grew an oxide or a nitride, it grew no metal, but nothing else either. For 7 precursors, its temperatures of decomposition were a mean 219 K from the published ones (42% of the absolute temperature; +162 K with its sign), or 120 K (23%; +40 K) if their carbon can become graphite, against 85 K for guessing their median. Many of the published ones are only upper bounds, and one is disputed. On the old cases, which are no test of the changes, it grew the metal in 19 of the 24 that did (RPBE in 4, and rev-vdW-DF2 in 2 if every adsorbate crowds every other), and wrongly in 3 of the 11 that didn't. It was off by 78 K (16%; +58 K) in 18 lowest reported temperatures of growth, against 47 K for guessing, and by 267 K (50%; +255 K) in 8 of decomposition, or 126 K (24%; +37 K) with graphite, against 86 K. Temperatures outside 50 to 650 °C count as those ends, and without graphite 9 of the 15 precursors didn't decompose below 650 °C. Most of the processes that grew the metal burn the ligands of Ru, Rh or Ir, and none confirms the model's growth from a chloride, or of a silicide or an aluminide. The model also missed our pass mark on published processes for Co, Cu, Ni, Pt, W and four nitrides, with no silicide or aluminide among them. They were listed beforehand, but the model was then changed after runs on closely related cycles, and a few weren't calculated. In rev-vdW-DF2 it grew the metal in 13 of 15 that did (7 if every adsorbate crowds every other, and 4 in RPBE), though two of those were only a Cu precursor's own decomposition. The count stayed at 13 until more of nitrogen's steps were added, which made it 14, but that came after these results had been seen, so the gain is no test. It grew the metal in just 2 of 12 more that had been set aside as poorer tests. It grew a conducting nitride in 2 of 10 that did, and only from 450 °C. Of 28 that gave an oxide, another nitride or nothing, it wrongly grew the conductor in 11 (4 with that crowding), and nothing in 14. With O₂ or O₃ as the only co-reactant, all 12 processes of Co, Cu, Ni and W really gave oxides, but it gave the metal in 7. It was off by a mean 122 K (23% of the absolute temperature; +89 K with its sign) in 11 lowest reported temperatures of growth, most of all on the nitrides, against 79 K for guessing their median. In 11 temperatures of decomposition, many only bounds and none on Cu or Ni, it was off by 264 K (51%; +264 K), or 135 K (26%; +84 K) with graphite, against 66 K. Those figures count as 650 °C the 2 that didn't grow below that, and the 7 that didn't decompose (1 with graphite)."], "members": [{"member": "Mo₃Si(110)", "note": "None up to 923 K in rev-vdW-DF2, r²SCAN+rVV10, optB88-vdW and RPBE. That rate is an upper bound, and the pressure can be several powers of ten off, so any etching, onset or end of growth there is unsure. In rev-vdW-DF2 at 225 to 400 °C a dose converts or removes nearly all of the main solid in the one layer within reach, so with a deeper reach it might go on. Near or below the simulated amounts of F*, DFT's layers rebuild the face or react, so their saturation is unsure, and a real face may go on reacting."}, {"member": "Mo₅Si₃(110)", "note": "None up to 923 K in rev-vdW-DF2, r²SCAN+rVV10, optB88-vdW and RPBE. Any metal from the precursor by itself grows at this compound face's rates, though it would soon cover the face, so such growth may be false. That rate is an upper bound, and the pressure can be several powers of ten off, so any etching, onset or end of growth there is unsure. In rev-vdW-DF2 at 325 to 400 °C a dose converts or removes nearly all of the main solid in the one layer within reach, so with a deeper reach it might go on. Near or below the simulated amounts of F*, DFT's layers rebuild the face or react, so their saturation is unsure, and a real face may go on reacting."}, {"member": "hexagonal MoSi₂(10-11)", "note": "None up to 923 K in optB88-vdW and RPBE. The cycles already deposit from 898 K in optB88-vdW (solid C), and only the favouring of that solid keeps this from counting. How much of it would form wasn't calculated. That rate is an upper bound, and the pressure can be several powers of ten off, so any etching, onset or end of growth there is unsure. In rev-vdW-DF2 at 125 to 175 °C a dose converts or removes nearly all of the main solid in the one layer within reach, so with a deeper reach it might go on. Near or below the simulated amounts of F* and N*, DFT's layers rebuild the face or react, so their saturation is unsure, and a real face may go on reacting."}, {"member": "tetragonal MoSi₂(110)", "note": "None up to 923 K in rev-vdW-DF2, r²SCAN+rVV10, optB88-vdW and RPBE. The cycles already deposit from 548 K in rev-vdW-DF2 (solid C), 548 K in r²SCAN+rVV10 (solid C), 498 K in optB88-vdW (solid C) and 573 K in RPBE (solid C), and only the favouring of that solid keeps this from counting. How much of it would form wasn't calculated. Any metal from the precursor by itself grows at this compound face's rates, though it would soon cover the face, so such growth may be false. That rate is an upper bound, and the pressure can be several powers of ten off, so any etching, onset or end of growth there is unsure. In rev-vdW-DF2 at 175 to 400 °C a dose converts or removes nearly all of the main solid in the one layer within reach, so with a deeper reach it might go on."}, {"member": "tetragonal MoSi₂(112)", "note": "None up to 923 K in RPBE. With shared crowding, none. The cycles already deposit from 548 K in optB88-vdW (solid Si3N4), and only the favouring of that solid keeps this from counting. How much of it would form wasn't calculated. Any metal from the precursor by itself grows at this compound face's rates, though it would soon cover the face, so such growth may be false. That rate is an upper bound, and the pressure can be several powers of ten off, so any etching, onset or end of growth there is unsure. Growth counts as self-limited at 525 to 650 °C in rev-vdW-DF2; 275 to 650 °C in r²SCAN+rVV10; 325 to 650 °C in optB88-vdW, though it's unlimited at a lower temperature. Only thresholds tell the two apart, so it may still rise in step with the dose. Near or below the simulated amounts of F* and Si*, DFT's layers rebuild the face or react, so their saturation is unsure, and a real face may go on reacting.", "rev-vdW-DF2": 548.0, "r²SCAN+rVV10": 523.0, "optB88-vdW": 648.0}]}, {"quantity": "the lowest temperature at which the precursor by itself goes on depositing its metal, or a carbide, nitride, oxide or phosphide of it, in K", "methods_and_checks": ["Our own mean-field simulations of thermal ALD on one face of the film, every 25 °C from 50 to 650 °C, with rate constants from plane-wave DFT: rev-vdW-DF2's structures and vibrations, and each functional's single points. The model has only the film's own surface and buries free carbon only where a quantity says so, so it can miss the decomposition that ends a real window. It assumes that by-products never return, so that an uphill cycle can run, that a dose of Si or B limits itself, and that just one layer of a compound film can react in a cycle, and mixes freely. It also assumes that H and a co-reactant's own species don't crowd the precursor's, though in DFT's layers they do. Many windows rest on that, so a note gives rev-vdW-DF2's value with shared crowding where it differs. Each cycle has its own list of steps, whose choice can change a carbon-bearing precursor's growth hundreds of times, and decide whether there is any. A full layer can jam, since a step's products need their whole size in it, which can give a false lack of growth. Growth can be very sensitive to those sizes: making one residue 7% smaller cut one cycle's a hundredfold, and giving fragments that differ only in H their own sizes, in place of one, moved some onsets by over 200 K, in several functionals alike. Growth counts as the film's where it's near its composition, the precursor doesn't go on depositing with its residues, and no one foreign solid stays favoured, with over one atom a nm² of its foreign elements on the face, through all the doses (in unlimited growth, the precursor's) of the last cycle, or of most of the last ones where they swing. One usually is after some dose, so a real film may be impure. Growth doesn't count as self-limited where a longer dose of the precursor, or of a co-reactant with Al or Zn, was found to raise the deposit steeply, to several layers. All four functionals put every checked deposition from a halide, a carbonyl or RuO4 too far uphill, by about half of its enthalpy's mean size, so a lack of growth, or etching, may be false even where they agree. This model missed our pass mark against published processes (70% of each outcome right, and temperatures within 50 K, better than guessing their median and 75% in order). So did an earlier version, whose cases guided its changes. It ran at its own doses, on flat faces, and is fitted to no case, but wasn't built blind to any. Growth counted, self-limited or not, at any temperature that the paper tried, unless one foreign solid stayed favoured. The figures are rev-vdW-DF2's. Its new cases are too few for a pass. Of 6 processes that grew the metal, it grew it in 3, but all of those are just old cases with one more dose. In 6 that grew an oxide or a nitride, it grew no metal, but nothing else either. For 7 precursors, its temperatures of decomposition were a mean 219 K from the published ones (42% of the absolute temperature; +162 K with its sign), or 120 K (23%; +40 K) if their carbon can become graphite, against 85 K for guessing their median. Many of the published ones are only upper bounds, and one is disputed. On the old cases, which are no test of the changes, it grew the metal in 19 of the 24 that did (RPBE in 4, and rev-vdW-DF2 in 2 if every adsorbate crowds every other), and wrongly in 3 of the 11 that didn't. It was off by 78 K (16%; +58 K) in 18 lowest reported temperatures of growth, against 47 K for guessing, and by 267 K (50%; +255 K) in 8 of decomposition, or 126 K (24%; +37 K) with graphite, against 86 K. Temperatures outside 50 to 650 °C count as those ends, and without graphite 9 of the 15 precursors didn't decompose below 650 °C. Most of the processes that grew the metal burn the ligands of Ru, Rh or Ir, and none confirms the model's growth from a chloride, or of a silicide or an aluminide. The model also missed our pass mark on published processes for Co, Cu, Ni, Pt, W and four nitrides, with no silicide or aluminide among them. They were listed beforehand, but the model was then changed after runs on closely related cycles, and a few weren't calculated. In rev-vdW-DF2 it grew the metal in 13 of 15 that did (7 if every adsorbate crowds every other, and 4 in RPBE), though two of those were only a Cu precursor's own decomposition. The count stayed at 13 until more of nitrogen's steps were added, which made it 14, but that came after these results had been seen, so the gain is no test. It grew the metal in just 2 of 12 more that had been set aside as poorer tests. It grew a conducting nitride in 2 of 10 that did, and only from 450 °C. Of 28 that gave an oxide, another nitride or nothing, it wrongly grew the conductor in 11 (4 with that crowding), and nothing in 14. With O₂ or O₃ as the only co-reactant, all 12 processes of Co, Cu, Ni and W really gave oxides, but it gave the metal in 7. It was off by a mean 122 K (23% of the absolute temperature; +89 K with its sign) in 11 lowest reported temperatures of growth, most of all on the nitrides, against 79 K for guessing their median. In 11 temperatures of decomposition, many only bounds and none on Cu or Ni, it was off by 264 K (51%; +264 K), or 135 K (26%; +84 K) with graphite, against 66 K. Those figures count as 650 °C the 2 that didn't grow below that, and the 7 that didn't decompose (1 with graphite)."], "members": [{"member": "Mo₃Si(110)", "note": "None up to 923 K in rev-vdW-DF2, r²SCAN+rVV10, optB88-vdW and RPBE. That rate is an upper bound, and the pressure can be several powers of ten off, so any etching, onset or end of growth there is unsure. Near or below the simulated amounts of F*, DFT's layers rebuild the face or react, so their saturation is unsure, and a real face may go on reacting."}, {"member": "Mo₅Si₃(110)", "note": "None up to 923 K in rev-vdW-DF2, optB88-vdW and RPBE. Any metal from the precursor by itself grows at this compound face's rates, though it would soon cover the face, so such growth may be false. That rate is an upper bound, and the pressure can be several powers of ten off, so any etching, onset or end of growth there is unsure. Near or below the simulated amounts of F*, DFT's layers rebuild the face or react, so their saturation is unsure, and a real face may go on reacting.", "r²SCAN+rVV10": 523.0}, {"member": "hexagonal MoSi₂(10-11)", "note": "None up to 923 K in rev-vdW-DF2, r²SCAN+rVV10, optB88-vdW and RPBE. That rate is an upper bound, and the pressure can be several powers of ten off, so any etching, onset or end of growth there is unsure. Near or below the simulated amounts of F*, DFT's layers rebuild the face or react, so their saturation is unsure, and a real face may go on reacting."}, {"member": "tetragonal MoSi₂(110)", "note": "None up to 923 K in r²SCAN+rVV10 and RPBE. Any metal from the precursor by itself grows at this compound face's rates, though it would soon cover the face, so such growth may be false. That rate is an upper bound, and the pressure can be several powers of ten off, so any etching, onset or end of growth there is unsure.", "rev-vdW-DF2": 698.0, "optB88-vdW": 698.0}, {"member": "tetragonal MoSi₂(112)", "note": "None up to 923 K in RPBE. Perhaps lower in rev-vdW-DF2 and optB88-vdW. Any metal from the precursor by itself grows at this compound face's rates, though it would soon cover the face, so such growth may be false. That rate is an upper bound, and the pressure can be several powers of ten off, so any etching, onset or end of growth there is unsure. Near or below the simulated amounts of F*, DFT's layers rebuild the face or react, so their saturation is unsure, and a real face may go on reacting.", "rev-vdW-DF2": 323.0, "optB88-vdW": 323.0}]}, {"quantity": "the width of the film's window of self-limited growth up to 400 °C, in K (25 for each temperature in it)", "methods_and_checks": ["Our own mean-field simulations of thermal ALD on one face of the film, every 25 °C from 50 to 650 °C, with rate constants from plane-wave DFT: rev-vdW-DF2's structures and vibrations, and each functional's single points. The model has only the film's own surface and buries free carbon only where a quantity says so, so it can miss the decomposition that ends a real window. It assumes that by-products never return, so that an uphill cycle can run, that a dose of Si or B limits itself, and that just one layer of a compound film can react in a cycle, and mixes freely. It also assumes that H and a co-reactant's own species don't crowd the precursor's, though in DFT's layers they do. Many windows rest on that, so a note gives rev-vdW-DF2's value with shared crowding where it differs. Each cycle has its own list of steps, whose choice can change a carbon-bearing precursor's growth hundreds of times, and decide whether there is any. A full layer can jam, since a step's products need their whole size in it, which can give a false lack of growth. Growth can be very sensitive to those sizes: making one residue 7% smaller cut one cycle's a hundredfold, and giving fragments that differ only in H their own sizes, in place of one, moved some onsets by over 200 K, in several functionals alike. Growth counts as the film's where it's near its composition, the precursor doesn't go on depositing with its residues, and no one foreign solid stays favoured, with over one atom a nm² of its foreign elements on the face, through all the doses (in unlimited growth, the precursor's) of the last cycle, or of most of the last ones where they swing. One usually is after some dose, so a real film may be impure. Growth doesn't count as self-limited where a longer dose of the precursor, or of a co-reactant with Al or Zn, was found to raise the deposit steeply, to several layers. All four functionals put every checked deposition from a halide, a carbonyl or RuO4 too far uphill, by about half of its enthalpy's mean size, so a lack of growth, or etching, may be false even where they agree. This model missed our pass mark against published processes (70% of each outcome right, and temperatures within 50 K, better than guessing their median and 75% in order). So did an earlier version, whose cases guided its changes. It ran at its own doses, on flat faces, and is fitted to no case, but wasn't built blind to any. Growth counted, self-limited or not, at any temperature that the paper tried, unless one foreign solid stayed favoured. The figures are rev-vdW-DF2's. Its new cases are too few for a pass. Of 6 processes that grew the metal, it grew it in 3, but all of those are just old cases with one more dose. In 6 that grew an oxide or a nitride, it grew no metal, but nothing else either. For 7 precursors, its temperatures of decomposition were a mean 219 K from the published ones (42% of the absolute temperature; +162 K with its sign), or 120 K (23%; +40 K) if their carbon can become graphite, against 85 K for guessing their median. Many of the published ones are only upper bounds, and one is disputed. On the old cases, which are no test of the changes, it grew the metal in 19 of the 24 that did (RPBE in 4, and rev-vdW-DF2 in 2 if every adsorbate crowds every other), and wrongly in 3 of the 11 that didn't. It was off by 78 K (16%; +58 K) in 18 lowest reported temperatures of growth, against 47 K for guessing, and by 267 K (50%; +255 K) in 8 of decomposition, or 126 K (24%; +37 K) with graphite, against 86 K. Temperatures outside 50 to 650 °C count as those ends, and without graphite 9 of the 15 precursors didn't decompose below 650 °C. Most of the processes that grew the metal burn the ligands of Ru, Rh or Ir, and none confirms the model's growth from a chloride, or of a silicide or an aluminide. The model also missed our pass mark on published processes for Co, Cu, Ni, Pt, W and four nitrides, with no silicide or aluminide among them. They were listed beforehand, but the model was then changed after runs on closely related cycles, and a few weren't calculated. In rev-vdW-DF2 it grew the metal in 13 of 15 that did (7 if every adsorbate crowds every other, and 4 in RPBE), though two of those were only a Cu precursor's own decomposition. The count stayed at 13 until more of nitrogen's steps were added, which made it 14, but that came after these results had been seen, so the gain is no test. It grew the metal in just 2 of 12 more that had been set aside as poorer tests. It grew a conducting nitride in 2 of 10 that did, and only from 450 °C. Of 28 that gave an oxide, another nitride or nothing, it wrongly grew the conductor in 11 (4 with that crowding), and nothing in 14. With O₂ or O₃ as the only co-reactant, all 12 processes of Co, Cu, Ni and W really gave oxides, but it gave the metal in 7. It was off by a mean 122 K (23% of the absolute temperature; +89 K with its sign) in 11 lowest reported temperatures of growth, most of all on the nitrides, against 79 K for guessing their median. In 11 temperatures of decomposition, many only bounds and none on Cu or Ni, it was off by 264 K (51%; +264 K), or 135 K (26%; +84 K) with graphite, against 66 K. Those figures count as 650 °C the 2 that didn't grow below that, and the 7 that didn't decompose (1 with graphite)."], "members": [{"member": "Mo₃Si(110)", "note": "That rate is an upper bound, and the pressure can be several powers of ten off, so any etching, onset or end of growth there is unsure. In rev-vdW-DF2 at 225 to 400 °C a dose converts or removes nearly all of the main solid in the one layer within reach, so with a deeper reach it might go on. Near or below the simulated amounts of F*, DFT's layers rebuild the face or react, so their saturation is unsure, and a real face may go on reacting.", "rev-vdW-DF2": 0.0, "r²SCAN+rVV10": 0.0, "optB88-vdW": 0.0, "RPBE": 0.0}, {"member": "Mo₅Si₃(110)", "note": "Any metal from the precursor by itself grows at this compound face's rates, though it would soon cover the face, so such growth may be false. That rate is an upper bound, and the pressure can be several powers of ten off, so any etching, onset or end of growth there is unsure. In rev-vdW-DF2 at 325 to 400 °C a dose converts or removes nearly all of the main solid in the one layer within reach, so with a deeper reach it might go on. Near or below the simulated amounts of F*, DFT's layers rebuild the face or react, so their saturation is unsure, and a real face may go on reacting.", "rev-vdW-DF2": 0.0, "r²SCAN+rVV10": 0.0, "optB88-vdW": 0.0, "RPBE": 0.0}, {"member": "hexagonal MoSi₂(10-11)", "note": "With shared crowding, 0 K. That rate is an upper bound, and the pressure can be several powers of ten off, so any etching, onset or end of growth there is unsure. In rev-vdW-DF2 at 125 to 175 °C a dose converts or removes nearly all of the main solid in the one layer within reach, so with a deeper reach it might go on. Near or below the simulated amounts of F* and N*, DFT's layers rebuild the face or react, so their saturation is unsure, and a real face may go on reacting.", "optB88-vdW": 0.0, "RPBE": 0.0}, {"member": "tetragonal MoSi₂(110)", "note": "Any metal from the precursor by itself grows at this compound face's rates, though it would soon cover the face, so such growth may be false. That rate is an upper bound, and the pressure can be several powers of ten off, so any etching, onset or end of growth there is unsure. In rev-vdW-DF2 at 175 to 400 °C a dose converts or removes nearly all of the main solid in the one layer within reach, so with a deeper reach it might go on.", "rev-vdW-DF2": 0.0, "r²SCAN+rVV10": 0.0, "optB88-vdW": 0.0, "RPBE": 0.0}, {"member": "tetragonal MoSi₂(112)", "note": "Any metal from the precursor by itself grows at this compound face's rates, though it would soon cover the face, so such growth may be false. That rate is an upper bound, and the pressure can be several powers of ten off, so any etching, onset or end of growth there is unsure. Growth counts as self-limited at 525 to 650 °C in rev-vdW-DF2; 275 to 650 °C in r²SCAN+rVV10; 325 to 650 °C in optB88-vdW, though it's unlimited at a lower temperature. Only thresholds tell the two apart, so it may still rise in step with the dose. Near or below the simulated amounts of F* and Si*, DFT's layers rebuild the face or react, so their saturation is unsure, and a real face may go on reacting.", "rev-vdW-DF2": 0.0, "RPBE": 0.0}]}]}